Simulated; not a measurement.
{"formula": "Fr4CrS4", "space_group": "P4_2/nmc", "property": "Bader charges", "method": {"name": "r²SCAN+rVV10, with Bader's analysis of the density", "program": "our DFT code", "known_error": "In our tests on over 100 crystals, our DFT code's and VASP's mean charges of an element differed by 0.01 e in the median, and by about 0.3 e at most, in perchlorates, where our DFT code's match a calculation with all the electrons."}, "notes": ["A Bader charge is not an oxidation state: in a salt it's usually smaller, and in an alloy it also counts how the atoms share the space.", "Our own script averages the atoms' charges, and gives any maximum of the density on a bond between two like atoms of a non-metal or metalloid to those atoms.", "The values leave out spin–orbit coupling.", "The remaining notes are on the crystal's structure and ground state.", "Nearly all the compounds of Fr from which the hull is built are copies of like elements' compounds, so a missing competing phase is likelier than usual.", "Without a U, the gap in r²SCAN+rVV10 of a compound with moments on an open d shell can be several times too narrow.", "r²SCAN+rVV10 can choose the wrong magnetic order, or give one to a crystal that really has none."], "caution": "The crystal's structure or ground state is in some doubt; see the notes after the results.", "structure": {"origin_choice": 2, "cell": {"a": 9.619, "c": 7.229}, "sites": [["Fr", "8g", 0.25, 0.0352, 0.606], ["Cr", "2a", 0.75, 0.25, 0.75], ["S", "8g", 0.25, 0.5601, 0.0813]], "relaxed_in": "r²SCAN+rVV10", "starting_structure": "a guess, made by putting other elements into another crystal's structure, with its cell estimated from like compounds, by learned potentials and a fit to DFT's volumes"}, "values": {"mean_charges_e": {"Fr": 0.8, "Cr": 1.38, "S": -1.14}, "mean_basin_volumes_Å3": {"Fr": 44.2, "Cr": 10.2, "S": 36.9}}, "ground_state": {"method": "r²SCAN+rVV10", "program": "our DFT code", "energy_above_hull_meV_per_atom": 0, "magnetic_order": "antiferromagnetic", "kind_of_order_is_decided_in_this_method": false}, "notes_on_the_results": {"notes": ["The remaining notes are on the crystal's structure and ground state.", "The magnetic order is undecided, since the lowest states are too close to rank with confidence. The spins lie 7.2 Å or more apart and hardly couple, so they would be paramagnetic at all but the lowest temperatures.", "The gap depends on the order: in r²SCAN+rVV10 and on the same k-points, another state, with a net moment of 2.0 μB per formula unit, has a gap that is 0.12 eV narrower."]}, "run_times": {"this_property": ["Our DFT code, r²SCAN+rVV10 single point with Bader charges (36 atoms, 32 k-points, spin-polarised): 3.4 min on 16 vCPUs (Intel Xeon)."]}}